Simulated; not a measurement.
{"material": "MgAg", "structure_type": "space group Pm-3m", "space_group": "Pm-3m (221)", "method": "Plane-wave PAW DFT, on a perfect, fully ordered crystal. r²SCAN, PBEsol and RPBE each relaxed it at 0 K within its space group, and searched its primitive cell for a lower electronic or magnetic state. Each keeps its own lattice. The main method is r²SCAN, whose lattice and moments any further method takes, with no such search. Spin–orbit coupling is left out unless it's named. The values are thermal means at 295 K over the interpolated bands' Fermi surface, of both spins. ρλ is the resistivity times the mean free path if every state has the same path, and at equal specularity and reflection a lower one usually means that walls and grain boundaries cost less. Its mean is that of the mean conductivity. The ballistic conductance is per area of the named plane. Sheets are counted in the double-zone scheme where the space group sticks bands together. These values have no lab check of their own.", "conventional_cell_by_method": {"r²SCAN": {"a_A": 3.3033}, "PBEsol": {"a_A": 3.2831}, "RPBE": {"a_A": 3.3802}}, "primitive_cell_in_r²SCAN": {"vectors_A": [[3.3033, 0.0, 0.0], [0.0, 3.3033, 0.0], [0.0, 0.0, 3.3033]], "fractional_sites": [["Mg", 0.0, 0.0, 0.0], ["Ag", 0.5, 0.5, 0.5]]}, "by_method": {"r²SCAN": {"rho_lambda_1e-16_ohm_m2": 9.23, "ballistic_conductance_1e15_S_m2": {"(001)": 0.792, "(110)": 0.799, "(111)": 0.85, "mean over all planes": 0.812}, "area_of_both_spins_per_A2": 33.1, "mean_speed_1e5_m_s": 14.0, "states_per_eV_and_atom": 0.271}, "PBEsol": {"rho_lambda_1e-16_ohm_m2": 9.08, "ballistic_conductance_1e15_S_m2": {"(001)": 0.806, "(110)": 0.814, "(111)": 0.864, "mean over all planes": 0.826}, "area_of_both_spins_per_A2": 33.7, "mean_speed_1e5_m_s": 13.5, "states_per_eV_and_atom": 0.282}, "RPBE": {"rho_lambda_1e-16_ohm_m2": 9.48, "ballistic_conductance_1e15_S_m2": {"(001)": 0.776, "(110)": 0.777, "(111)": 0.826, "mean over all planes": 0.791}, "area_of_both_spins_per_A2": 32.2, "mean_speed_1e5_m_s": 13.3, "states_per_eV_and_atom": 0.299}, "r²SCAN with spin–orbit coupling": {"rho_lambda_1e-16_ohm_m2": 9.28, "ballistic_conductance_1e15_S_m2": {"(001)": 0.787, "(110)": 0.795, "(111)": 0.846, "mean over all planes": 0.808}, "area_of_both_spins_per_A2": 33.0, "mean_speed_1e5_m_s": 14.0, "states_per_eV_and_atom": 0.271}, "LAK": {"rho_lambda_1e-16_ohm_m2": 9.22, "ballistic_conductance_1e15_S_m2": {"(001)": 0.794, "(110)": 0.798, "(111)": 0.85, "mean over all planes": 0.813}, "area_of_both_spins_per_A2": 33.2, "mean_speed_1e5_m_s": 14.2, "states_per_eV_and_atom": 0.269}, "TASK": {"rho_lambda_1e-16_ohm_m2": 9.41, "ballistic_conductance_1e15_S_m2": {"(001)": 0.77, "(110)": 0.786, "(111)": 0.835, "mean over all planes": 0.797}, "area_of_both_spins_per_A2": 32.5, "mean_speed_1e5_m_s": 14.9, "states_per_eV_and_atom": 0.251}, "HSE06": {"rho_lambda_1e-16_ohm_m2": 9.17, "ballistic_conductance_1e15_S_m2": {"(001)": 0.797, "(110)": 0.803, "(111)": 0.855, "mean over all planes": 0.817}, "area_of_both_spins_per_A2": 33.3, "mean_speed_1e5_m_s": 15.3, "states_per_eV_and_atom": 0.25}}, "mean_rho_lambda": {"range_across_methods_as_percent_of_their_mean": 4.4, "over_copper's_in_the_same_functional": {"r²SCAN": 1.4, "PBEsol": 1.39, "RPBE": 1.37, "r²SCAN with spin–orbit coupling": 1.41, "LAK": 1.4, "TASK": 1.43, "HSE06": 1.39}}, "sheets_in_r²SCAN_at_0_K_with_at_least_1_percent_of_the_area": [{"copies": 1, "form": "open", "percent_of_the_area": 89.0, "mean_speed_1e5_m_s": 14.0}, {"copies": 1, "form": "closed, around holes", "percent_of_the_area": 11.0, "mean_speed_1e5_m_s": 14.2}], "percent_of_the_projected_states_within_0.1_eV_of_the_Fermi_level_in_r²SCAN": {"Mg s": 19, "Mg p": 26, "Ag s": 18, "Ag p": 31, "Ag d": 6}, "run_times": ["r²SCAN relaxation of the crystal, with a search for lower electronic states, in the DFT code (2 atoms): 31 s on 32 vCPUs (AMD EPYC).", "PBEsol relaxation of the crystal, with a search for lower electronic states, in the DFT code (2 atoms): 12 s on 32 vCPUs (AMD EPYC).", "RPBE relaxation of the crystal, with a search for lower electronic states, in the DFT code (2 atoms): 45 s on 32 vCPUs (Intel Xeon).", "r²SCAN Fermi surface, in the DFT code (2 atoms): 9 s on 16 vCPUs (Intel Xeon 6975P-C).", "PBEsol Fermi surface, in the DFT code (2 atoms): 5 s on 16 vCPUs (AMD EPYC).", "RPBE Fermi surface, in the DFT code (2 atoms): 3 s on 16 vCPUs (AMD EPYC 9R45).", "r²SCAN with spin–orbit coupling Fermi surface, in the DFT code (2 atoms): 8 s on 16 vCPUs (Intel Xeon 6975P-C).", "LAK Fermi surface, in the DFT code (2 atoms): 3 s on 16 vCPUs (AMD EPYC 9R45).", "TASK Fermi surface, in the DFT code (2 atoms): 6 s on 16 vCPUs (Intel Xeon 6975P-C).", "HSE06 Fermi surface, in the DFT code (2 atoms): 12 s on 16 vCPUs (Intel Xeon)."]}